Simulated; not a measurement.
{"formula": "FeTaSe4", "space_group": "Pmn2_1", "property": "orbital make-up of the electronic states", "method": {"name": "r²SCAN+rVV10, with Löwdin's projections of the states", "program": "our DFT code", "known_error": "In our tests on 61 crystals, our DFT code and VASP agreed within 0.05 eV on a centre and 1 point on a share nine times in ten, but another choice of orbitals often changes a share by 10 to 60% of itself, and typically moves a centre by 0.1 eV, or by 0.3 for an early metal's d and 0.7 for a metal's p."}, "notes": ["Our DFT code projects the states on free atoms' orbitals, made orthogonal by Löwdin's method, and our own script averages over energy, so counts and shares are approximate.", "A shell's centre is the mean energy of the middle 80% of its filled states, over all its element's atoms, and its marks are the means around their 10% and 90% points. Its count includes its share of the bonds, so a formally empty shell has one too.", "Energies are from the Fermi level, and states are counted down to −12 eV, or −17 for Ta 5d and Se 4p. A shell may have gaps between its marks, so its centre is a mean and needn't be a level. Weight in a distant band can pull a mark far out, and the centre too.", "Densities of states are of both spins, and are converged to about 5%, except beside narrow peaks and in dips. Those at the Fermi level are averaged over about 0.1 eV, so beside a steep edge they take in its tail.", "The rest of the states lies in shells that aren't named, such as most elements' outer s, or in no orbital, as between the atoms. Most metals' empty p shells aren't projected on, so their neighbours' counts and shares take in part of that weight.", "These states are calculated without spin–orbit coupling, which would split Se 4p and Ta 5d.", "The remaining notes are on the crystal's structure and ground state.", "r²SCAN+rVV10 can give a metal moments that are too large, or that the real one lacks, and can choose the wrong order."], "caution": "The crystal's structure or ground state is in some doubt; see the notes after the results.", "structure": {"cell": {"a": 3.439, "b": 11.755, "c": 12.421}, "sites": [["Fe", "2a", 0, 0.0369, 0], ["Fe", "2a", 0, 0.2409, 0.49], ["Ta", "2a", 0, 0.5548, 0.9956], ["Ta", "2a", 0, 0.7584, 0.4948], ["Se", "2a", 0, 0.0596, 0.3974], ["Se", "2a", 0, 0.1788, 0.8568], ["Se", "2a", 0, 0.3557, 0.1103], ["Se", "2a", 0, 0.3828, 0.6335], ["Se", "2a", 0, 0.5591, 0.3814], ["Se", "2a", 0, 0.7061, 0.8591], ["Se", "2a", 0, 0.8558, 0.0925], ["Se", "2a", 0, 0.9102, 0.6312]], "relaxed_in": "r²SCAN+rVV10", "starting_structure": "a guess, made by putting other elements into another crystal's structure, and relaxing or resizing it with learned potentials"}, "values": {"filled_shells": {"Fe 3d": {"electrons_per_atom": 6.7, "centre_eV": -2.41, "lower_mark_eV": -4.5, "upper_mark_eV": -0.8}, "Ta 5d": {"electrons_per_atom": 3.8, "centre_eV": null, "lower_mark_eV": null, "upper_mark_eV": -1.0}, "Se 4p": {"electrons_per_atom": 4.3, "centre_eV": -3.46, "lower_mark_eV": -5.7, "upper_mark_eV": -1.2}}, "states_at_the_fermi_level_per_eV_per_atom": 0.18, "mean_states_per_eV_per_atom_in_ranges_from_the_fermi_level": {"−1.5 to 0 eV": 0.56, "−0.3 to 0 eV": 0.2, "0 to 0.3 eV": 0.17, "0 to 1.5 eV": 0.5}, "shares_at_the_fermi_level_percent": {"Se 4p": 58, "Ta 5d": 21, "Fe 3d": 18, "the rest": 3}, "states_at_the_fermi_level_per_eV_per_atom_of_its_element": {"Fe 3d": 0.19, "Ta 5d": 0.23, "Se 4p": 0.16}}, "ground_state": {"method": "r²SCAN+rVV10", "program": "our DFT code", "energy_above_hull_meV_per_atom": 20, "magnetic_order": "antiferromagnetic", "kind_of_order_is_decided_in_this_method": false}, "notes_on_the_results": {"notes": ["Part of Ta 5d lies far down, among the s bands, which pull its lower mark down to −9.4 eV, and can pull its centre too, which comes out at −3.50 eV, so neither is given as a value.", "Within 1.5 eV of the Fermi level the density of states, per eV and atom and averaged over about 0.1 eV, is highest (0.98) at −0.90 eV. Within 1.5 eV of the Fermi level it is lowest (0.16) at +0.25 eV.", "The remaining notes are on the crystal's structure and ground state.", "The crystal's relaxation began in space group Pm with 24 atoms in the primitive cell, and ended within 0.03 Å of the higher symmetry of space group Pmn2_1.", "The magnetic order is undecided, since the lowest states are too close to rank with confidence.", "The ground state's bands, in r²SCAN+rVV10, touch or overlap only slightly, and that functional can close a real gap."]}, "run_times": {"this_property": ["Our DFT code, r²SCAN+rVV10 single point with density of states (48 atoms, 90 k-points, 342-point k-mesh for the density of states, spin-polarised): 30 min on 16 vCPUs (AMD EPYC)."]}}